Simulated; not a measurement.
{"material": "P3₁21 GaAsO₄(01-12) on P2₁/m TiS₃(001)", "family": "junctions of semiconductors and insulators", "design": {"substrate": "TiS3", "film": "GaAsO4", "fit": 1}, "method": "One abrupt interface between two stoichiometric slabs in vacuum, at 0 K, with the film strained to the substrate. Indices are on the axes of each space group's standard setting. Each crystal was relaxed beforehand in r²SCAN+rVV10 in VASP. The learned potential PET-MAD ranked its faces and endings, and with D3 chose the arrangement, and but for magnetic metals and some other magnets set the film's thinning and inner displacements and each slab's far face, which DFT holds as they are. r²SCAN+rVV10 in our DFT code (PAW, 480 eV, dipole correction) relaxed up to 6 Å on each side of the interface, and the same atoms of each slab alone, for up to three pairs of endings. The values are those of the pair with the highest work of separation less the cost of its two cuts, which is the potential's less what the bare slabs gain in DFT. Band edges are those of the unstrained bulk crystals in HSE06, plus any spin–orbit shift from r²SCAN in VASP, lined up by the atoms' potentials in each slab's middle, and followed to the interface along any field there.", "check_against_measurements": {"summary": "The valence offsets were compared with published measurements on 103 pairs, whatever face was measured, and the conduction offsets on 40, many of them derived from measured gaps. They were 0.91 and 0.93 eV off (root mean square). Half of the valence offsets were within 0.38 eV, but 19 missed by over 1 eV, and the worst by 3.9 eV. Sorted afterwards, those with a face that is said to be made neutral by a partly filled plane, or with a warning of a field, did no better than predicting no change, and those with a gap of over 6 eV were about 1.2 eV off. The work and the dipole are unchecked. About a fifth of the library was added after this comparison: most of its magnets, ordered alloys and semimetals, every crystal of over 24 atoms, and those with Pr, Nd or a noble gas.", "properties": {"valence offset": {"bar": "missed, with a mean error in a change of 0.92 eV, against a bar of 0.35 and 1.76 for predicting no change", "least_change_taken_as_resolved": "0.95 eV"}, "conduction offset": {"bar": "missed, with a mean error in a change of 0.70 eV, against a bar of 0.35 and 1.42 for predicting no change", "least_change_taken_as_resolved": "0.95 eV"}}}, "warnings": ["Nothing tests how far the two crystals would react in time, or whether this interface could be grown. Other faces, endings or oxygen contents can give very different values."], "caution": "Some of these results are doubtful; see the notes after them.", "substrate": {"formula": "TiS3", "space_group": "P2_1/m", "lattice_lengths_A": [4.988, 3.403, 8.81], "face": "(001)", "cells_in_the_ending": 1, "outer_planes_before_relaxing": "S₂, Ti at 1.5 Å, S at 2.4 Å", "on_the_relaxed_bare_face": "each element's outermost atom lies at a depth of 0.0 Å for S and 1.5 Å for Ti", "hse06_gap_eV": 1.09, "r2scan_rvv10_gap_without_spin_orbit_coupling_eV": 0.49, "spin_orbit_coupling_included": false, "bare_ionisation_energy_eV": 5.85, "bare_electron_affinity_eV": 4.76}, "film": {"formula": "GaAsO4", "space_group": "P3_121", "lattice_lengths_A": [4.926, 4.926, 11.423], "face": "(01-12)", "cells_in_the_ending": 1, "outer_planes_before_relaxing": "O, O at 0.7 Å, GaAsO₂ at 1.5 Å, GaAsO₄ at 2.0 Å", "on_the_relaxed_bare_face": "each element's outermost atom lies at a depth of 0.0 Å for O, 1.1 Å for As and 1.2 Å for Ga", "note": "The lattice lengths are the unstrained crystal's, and the bare levels the strained film's.", "hse06_gap_eV": 5.31, "r2scan_rvv10_gap_without_spin_orbit_coupling_eV": 4.0, "spin_orbit_coupling_included": true, "bare_ionisation_energy_eV": 9.51, "bare_electron_affinity_eV": 4.2}, "fit": "1 cell of GaAsO₄(01-12) on 4 of TiS₃(001), with [2-1-10] along [100], in 67.9 Å² and 204 atoms; the film is strained by +1.3% and −4.5% in the plane and +1.6% along its normal", "values": {"valence_offset_eV": -2.37, "conduction_offset_eV": 1.86, "work_of_separation_J_per_m2": 0.26, "shortest_distance_across_A": 2.49, "interface_dipole_eV": 1.3, "alignment": "straddling (type I), with the lower conduction edge in TiS₃ and the higher valence edge in TiS₃"}, "standard_errors": {}, "definitions": {"valence_offset_eV": "The film's valence edge less the substrate's.", "conduction_offset_eV": "The film's conduction edge less the substrate's.", "work_of_separation_J_per_m2": "The energy to part the interface into two relaxed slabs, with the film still strained.", "shortest_distance_across_A": "The shortest distance between an atom of the substrate and one of the film.", "interface_dipole_eV": "How far joining raises the film's levels against the substrate's, from where a common vacuum level puts them."}, "search": ["the learned potential PET-MAD, with D3's dispersion, relaxed 32 placings, and has a work of separation of 0.27 J/m² for this one", "TiS₃ ends, before relaxing and in one cell of its face, in S₂, Ti at 1.5 Å, S at 2.4 Å", "GaAsO₄ ends, before relaxing and in one cell of its face, in O, O at 0.7 Å, GaAsO₂ at 1.5 Å, GaAsO₄ at 2.0 Å", "GaAsO₄ is chiral, and the search may have laid it in either hand"], "other_endings": [], "bonding": "shortest distance across 2.49 Å (Ga–S, the film's atom first); contacts within 1.17 times their covalent radii and 0.7 Å of both atoms' shortest: Ga–S 1.5 per nm² at 2.49 Å", "structure": {"cell_A": [[0.0, 4.988, 0.0], [-13.611, 0.0, 0.0], [0.0, 0.0, 60.48]], "symbols": "S S Ti S S Ti S S S S Ti S S Ti S S S S Ti S S Ti S S S S Ti S S Ti S S S S Ti S S Ti S S S S Ti S S Ti S S S S Ti S S Ti S S S S Ti S S Ti S S S S Ti S S Ti S S S S Ti S S Ti S S S S Ti S S Ti S S S S Ti S S Ti S S O O O O Ga As O O Ga As O O As Ga O O O O O O O O Ga As O O Ga As O O As Ga O O O O O O O O Ga As O O Ga As O O As Ga O O O O O O O O Ga As O O Ga As O O As Ga O O O O O O O O Ga As O O Ga As O O As Ga O O O O O O O O Ga As O O Ga As O O As Ga O O O O", "substrate_atoms": 96, "positions_from_the_learned_potential_A": [[-9.35, 4.88, 7.73], [-9.36, 1.92, 7.73], [-7.66, 0.9, 9.23], [-7.66, 3.4, 10.13], [-9.36, 0.9, 10.99], [-9.36, 3.39, 11.89], [-7.66, 2.37, 13.37], [-7.66, 4.4, 13.4], [-9.36, 1.03, 16.44], [-9.36, 3.06, 16.46], [-7.66, 2.03, 17.95], [-7.66, 4.53, 18.85], [-9.36, 2.03, 19.73], [-9.36, 4.53, 20.62], [-7.66, 3.51, 22.11], [-7.66, 0.55, 22.14], [-9.36, 2.17, 25.17], [-9.36, 4.2, 25.2], [-7.66, 3.17, 26.69], [-7.66, 0.67, 27.57], [-9.36, 3.16, 28.44], [-9.37, 0.67, 29.35], [-7.69, 4.62, 30.79], [-7.66, 1.66, 30.88], [-5.95, 4.88, 7.73], [-5.96, 1.92, 7.73], [-4.25, 0.9, 9.23], [-4.25, 3.4, 10.13], [-5.95, 0.9, 10.99], [-5.96, 3.39, 11.89], [-4.25, 2.37, 13.37], [-4.25, 4.4, 13.4], [-5.96, 1.03, 16.44], [-5.96, 3.06, 16.46], [-4.25, 2.03, 17.95], [-4.25, 4.53, 18.85], [-5.96, 2.03, 19.73], [-5.96, 4.53, 20.62], [-4.25, 3.51, 22.11], [-4.25, 0.55, 22.14], [-5.96, 2.17, 25.17], [-5.96, 4.2, 25.2], [-4.25, 3.17, 26.69], [-4.26, 0.71, 27.62], [-5.95, 3.17, 28.48], [-6.02, 0.7, 29.36], [-4.31, 4.64, 30.77], [-4.1, 1.65, 31.15], [-2.55, 4.88, 7.73], [-2.56, 1.92, 7.73], [-0.85, 0.9, 9.23], [-0.85, 3.4, 10.13], [-2.55, 0.9, 10.99], [-2.55, 3.39, 11.89], [-0.85, 2.37, 13.37], [-0.85, 4.4, 13.4], [-2.55, 1.03, 16.44], [-2.55, 3.06, 16.46], [-0.85, 2.03, 17.95], [-0.85, 4.53, 18.85], [-2.55, 2.03, 19.73], [-2.55, 4.53, 20.62], [-0.85, 3.51, 22.11], [-0.85, 0.55, 22.14], [-2.55, 2.17, 25.17], [-2.55, 4.2, 25.2], [-0.85, 3.17, 26.69], [-0.86, 0.68, 27.56], [-2.55, 3.18, 28.46], [-2.51, 0.71, 29.36], [-0.87, 4.63, 30.73], [-0.75, 1.66, 30.8], [-12.76, 4.88, 7.73], [-12.77, 1.92, 7.73], [-11.06, 0.9, 9.23], [-11.06, 3.4, 10.13], [-12.76, 0.9, 10.99], [-12.76, 3.39, 11.89], [-11.06, 2.37, 13.37], [-11.06, 4.4, 13.4], [-12.76, 1.03, 16.44], [-12.76, 3.06, 16.46], [-11.06, 2.03, 17.95], [-11.06, 4.53, 18.85], [-12.76, 2.03, 19.73], [-12.76, 4.53, 20.62], [-11.06, 3.51, 22.11], [-11.06, 0.55, 22.14], [-12.76, 2.17, 25.17], [-12.76, 4.2, 25.2], [-11.06, 3.17, 26.69], [-11.04, 0.67, 27.55], [-12.75, 3.16, 28.43], [-12.74, 0.66, 29.3], [-11.08, 4.62, 30.79], [-11.07, 1.66, 30.81], [-8.54, 0.46, 52.6], [-2.33, 1.24, 52.75], [-11.32, 0.43, 52.04], [-4.38, 2.96, 52.06], [-0.5, 3.56, 50.65], [-7.52, 1.26, 51.46], [-6.02, 0.51, 51.39], [-12.73, 2.71, 51.45], [-9.74, 4.95, 51.24], [-3.1, 1.98, 51.55], [-7.25, 2.92, 51.58], [-0.31, 0.33, 50.99], [-12.45, 1.11, 51.02], [-5.64, 3.74, 51.06], [-2.18, 3.08, 50.54], [-8.64, 1.04, 50.18], [-3.6, 0.96, 50.23], [-10.18, 3.65, 50.0], [-11.8, 1.0, 49.45], [-5.16, 3.48, 49.29], [-0.04, 3.12, 48.68], [-6.78, 0.5, 48.55], [-3.05, 1.27, 48.53], [-9.76, 3.8, 48.35], [-8.31, 3.02, 48.04], [-1.43, 0.35, 48.14], [-12.25, 1.99, 48.01], [-5.53, 4.51, 48.01], [-9.7, 0.38, 47.74], [-2.7, 2.9, 47.78], [-1.27, 3.75, 47.61], [-8.09, 1.26, 47.58], [-4.34, 0.56, 47.43], [-11.01, 3.14, 47.42], [-5.91, 3.55, 46.7], [-12.68, 1.04, 46.54], [-0.75, 3.51, 46.02], [-7.51, 1.05, 45.84], [-2.55, 0.56, 45.15], [-9.23, 2.99, 45.14], [-5.43, 3.79, 44.95], [-12.23, 1.27, 44.93], [-10.77, 0.48, 44.66], [-3.88, 2.87, 44.59], [-1.15, 4.52, 44.55], [-7.97, 2.04, 44.55], [-12.11, 2.88, 44.44], [-5.2, 0.52, 44.37], [-3.71, 1.26, 44.14], [-10.53, 3.75, 44.1], [-6.77, 3.05, 43.96], [-13.44, 0.65, 43.95], [-8.35, 1.06, 43.23], [-1.5, 3.53, 43.07], [-3.18, 1.01, 42.54], [-9.95, 3.55, 42.37], [-4.99, 3.06, 41.68], [-11.67, 0.5, 41.67], [-7.87, 1.3, 41.47], [-1.06, 3.77, 41.46], [-13.21, 2.97, 41.19], [-6.32, 0.37, 41.11], [-3.59, 2.03, 41.08], [-10.41, 4.53, 41.07], [-0.94, 0.39, 40.97], [-7.64, 3.02, 40.9], [-6.14, 3.75, 40.67], [-12.97, 1.26, 40.63], [-9.21, 0.56, 40.48], [-2.27, 3.14, 40.47], [-10.79, 3.55, 39.76], [-3.94, 1.04, 39.59], [-5.62, 3.51, 39.07], [-12.38, 1.05, 38.9], [-7.43, 0.56, 38.2], [-0.5, 2.99, 38.2], [-10.23, 3.83, 38.0], [-3.47, 1.31, 38.01], [-1.98, 0.56, 37.71], [-8.63, 2.9, 37.89], [-6.02, 4.56, 37.63], [-12.83, 2.05, 37.61], [-3.36, 2.93, 37.58], [-10.04, 0.58, 37.42], [-8.55, 1.35, 37.24], [-1.79, 3.81, 37.22], [-11.65, 3.1, 37.09], [-4.65, 0.62, 37.02], [-13.18, 1.0, 36.33], [-6.51, 3.93, 35.97], [-7.99, 1.33, 35.62], [-1.24, 3.5, 35.52], [-9.66, 3.53, 35.53], [-2.68, 0.6, 34.5], [-12.63, 1.01, 34.58], [-5.65, 4.16, 34.5], [-4.28, 3.2, 34.66], [-11.08, 0.21, 33.98], [-8.21, 2.8, 34.54], [-1.65, 4.31, 34.1], [-5.35, 0.7, 33.87], [-12.19, 2.75, 34.14], [-10.71, 3.57, 34.19], [-3.7, 1.82, 33.61], [-0.25, 0.12, 33.54], [-6.81, 3.41, 33.51], [-2.23, 3.16, 33.01], [-9.54, 2.92, 33.13]], "relaxed_positions_A": [[-9.35, 4.88, 7.73], [-9.36, 1.92, 7.73], [-7.66, 0.9, 9.23], [-7.66, 3.4, 10.13], [-9.36, 0.9, 10.99], [-9.36, 3.39, 11.89], [-7.66, 2.37, 13.37], [-7.66, 4.4, 13.4], [-9.36, 1.03, 16.44], [-9.36, 3.06, 16.46], [-7.66, 2.03, 17.95], [-7.66, 4.53, 18.85], [-9.36, 2.03, 19.73], [-9.36, 4.53, 20.62], [-7.66, 3.51, 22.11], [-7.66, 0.55, 22.14], [-9.36, 2.17, 25.17], [-9.36, 4.2, 25.2], [-7.66, 3.17, 26.69], [-7.66, 0.67, 27.57], [-9.36, 3.17, 28.46], [-9.38, 0.68, 29.36], [-7.72, 4.63, 30.8], [-7.64, 1.67, 30.9], [-5.95, 4.88, 7.73], [-5.96, 1.92, 7.73], [-4.25, 0.9, 9.23], [-4.25, 3.4, 10.13], [-5.95, 0.9, 10.99], [-5.96, 3.39, 11.89], [-4.25, 2.37, 13.37], [-4.25, 4.4, 13.4], [-5.96, 1.03, 16.44], [-5.96, 3.06, 16.46], [-4.25, 2.03, 17.95], [-4.25, 4.53, 18.85], [-5.96, 2.03, 19.73], [-5.96, 4.53, 20.62], [-4.25, 3.51, 22.11], [-4.25, 0.55, 22.14], [-5.96, 2.17, 25.17], [-5.96, 4.2, 25.2], [-4.25, 3.17, 26.69], [-4.26, 0.71, 27.62], [-5.96, 3.17, 28.48], [-6.03, 0.7, 29.35], [-4.32, 4.65, 30.78], [-4.09, 1.66, 31.18], [-2.55, 4.88, 7.73], [-2.56, 1.92, 7.73], [-0.85, 0.9, 9.23], [-0.85, 3.4, 10.13], [-2.55, 0.9, 10.99], [-2.55, 3.39, 11.89], [-0.85, 2.37, 13.37], [-0.85, 4.4, 13.4], [-2.55, 1.03, 16.44], [-2.55, 3.06, 16.46], [-0.85, 2.03, 17.95], [-0.85, 4.53, 18.85], [-2.55, 2.03, 19.73], [-2.55, 4.53, 20.62], [-0.85, 3.51, 22.11], [-0.85, 0.55, 22.14], [-2.55, 2.17, 25.17], [-2.55, 4.2, 25.2], [-0.85, 3.17, 26.69], [-0.86, 0.68, 27.55], [-2.55, 3.18, 28.47], [-2.5, 0.7, 29.36], [-0.86, 4.62, 30.73], [-0.75, 1.66, 30.84], [-12.76, 4.88, 7.73], [-12.77, 1.92, 7.73], [-11.06, 0.9, 9.23], [-11.06, 3.4, 10.13], [-12.76, 0.9, 10.99], [-12.76, 3.39, 11.89], [-11.06, 2.37, 13.37], [-11.06, 4.4, 13.4], [-12.76, 1.03, 16.44], [-12.76, 3.06, 16.46], [-11.06, 2.03, 17.95], [-11.06, 4.53, 18.85], [-12.76, 2.03, 19.73], [-12.76, 4.53, 20.62], [-11.06, 3.51, 22.11], [-11.06, 0.55, 22.14], [-12.76, 2.17, 25.17], [-12.76, 4.2, 25.2], [-11.06, 3.17, 26.69], [-11.04, 0.67, 27.55], [-12.76, 3.16, 28.44], [-12.75, 0.66, 29.31], [-11.1, 4.63, 30.81], [-11.06, 1.67, 30.83], [-8.54, 0.46, 52.6], [-2.33, 1.24, 52.76], [-11.32, 0.43, 52.04], [-4.38, 2.95, 52.06], [-0.5, 3.56, 50.65], [-7.52, 1.26, 51.47], [-6.02, 0.51, 51.39], [-12.73, 2.71, 51.45], [-9.74, 4.94, 51.24], [-3.1, 1.97, 51.55], [-7.25, 2.91, 51.58], [-0.31, 0.33, 50.99], [-12.45, 1.11, 51.02], [-5.64, 3.73, 51.06], [-2.18, 3.08, 50.55], [-8.64, 1.04, 50.18], [-3.6, 0.96, 50.23], [-10.18, 3.65, 50.0], [-11.8, 0.99, 49.46], [-5.16, 3.48, 49.29], [-0.04, 3.11, 48.68], [-6.78, 0.5, 48.56], [-3.05, 1.26, 48.54], [-9.76, 3.8, 48.35], [-8.31, 3.01, 48.05], [-1.43, 0.34, 48.14], [-12.25, 1.98, 48.01], [-5.53, 4.51, 48.02], [-9.7, 0.37, 47.75], [-2.7, 2.9, 47.78], [-1.27, 3.75, 47.61], [-8.09, 1.25, 47.58], [-4.34, 0.56, 47.43], [-11.01, 3.14, 47.42], [-5.91, 3.55, 46.71], [-12.68, 1.03, 46.54], [-0.75, 3.5, 46.02], [-7.51, 1.05, 45.85], [-2.55, 0.56, 45.15], [-9.23, 2.99, 45.14], [-5.43, 3.78, 44.95], [-12.23, 1.27, 44.93], [-10.77, 0.47, 44.66], [-3.88, 2.86, 44.59], [-1.15, 4.52, 44.55], [-7.97, 2.03, 44.55], [-12.11, 2.88, 44.45], [-5.2, 0.52, 44.38], [-3.71, 1.25, 44.14], [-10.53, 3.75, 44.11], [-6.77, 3.05, 43.96], [-13.44, 0.64, 43.95], [-8.35, 1.05, 43.23], [-1.5, 3.53, 43.07], [-3.18, 1.01, 42.55], [-9.95, 3.54, 42.37], [-4.99, 3.05, 41.68], [-11.67, 0.49, 41.67], [-7.86, 1.29, 41.48], [-1.06, 3.76, 41.46], [-13.21, 2.96, 41.19], [-6.32, 0.37, 41.12], [-3.59, 2.03, 41.08], [-10.41, 4.52, 41.08], [-0.94, 0.38, 40.98], [-7.64, 3.01, 40.9], [-6.14, 3.75, 40.67], [-12.97, 1.25, 40.63], [-9.21, 0.56, 40.49], [-2.27, 3.14, 40.48], [-10.79, 3.55, 39.76], [-3.94, 1.03, 39.6], [-5.62, 3.5, 39.07], [-12.38, 1.05, 38.9], [-7.43, 0.56, 38.21], [-0.5, 2.99, 38.2], [-10.23, 3.83, 37.99], [-3.47, 1.31, 38.01], [-1.99, 0.56, 37.72], [-8.63, 2.9, 37.9], [-6.02, 4.55, 37.63], [-12.84, 2.04, 37.62], [-3.37, 2.93, 37.59], [-10.04, 0.59, 37.44], [-8.55, 1.35, 37.25], [-1.79, 3.81, 37.23], [-11.65, 3.1, 37.09], [-4.65, 0.63, 37.03], [-13.17, 0.99, 36.33], [-6.51, 3.92, 35.98], [-8.0, 1.32, 35.63], [-1.24, 3.49, 35.53], [-9.65, 3.54, 35.56], [-2.67, 0.62, 34.53], [-12.63, 1.02, 34.58], [-5.64, 4.17, 34.52], [-4.28, 3.21, 34.68], [-11.08, 0.22, 34.0], [-8.2, 2.81, 34.57], [-1.64, 4.32, 34.12], [-5.34, 0.71, 33.91], [-12.18, 2.76, 34.17], [-10.71, 3.58, 34.21], [-3.68, 1.83, 33.63], [-0.25, 0.12, 33.55], [-6.81, 3.43, 33.52], [-2.24, 3.17, 33.04], [-9.53, 2.93, 33.16]], "largest_force_eV_per_A": 0.06}, "notes_on_the_results": {"warnings": ["The joined cell has rearranged, moving an atom of O in GaAsO₄ by 1.5 Å, and another search could end elsewhere.", "Alone, the slab of GaAsO₄ has rearranged, moving an atom of O by 1.9 Å. Its bare levels are that slab's, and the work is measured against it."]}, "run_times": ["structure search with the learned potential PET-MAD and D3 (204 atoms): 599 s on 16 vCPUs (Intel Xeon).", "r²SCAN+rVV10 potentials and edges of a bulk crystal in our DFT code, 2 runs (8 to 18 atoms): 4 to 16 s each on 16 vCPUs (AMD EPYC).", "HSE06 band edges of a bulk crystal in our DFT code, 2 runs (8 to 18 atoms): 6 to 16 s each on 16 vCPUs (AMD EPYC).", "r²SCAN+rVV10 relaxation of a slab in our DFT code, 3 runs (96 to 204 atoms): 92 to 545 s each on 16 vCPUs (Intel Xeon).", "r²SCAN+rVV10 single point of a slab in our DFT code, 3 runs (96 to 204 atoms): 51 to 268 s each on 16 vCPUs (Intel Xeon)."]}